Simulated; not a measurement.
{"reaction": "SiBr4 + HI → SiBr3I + HBr", "what": "Protolysis in the gas: the I of HI takes the place of Br on Si, and that leaves with its H.", "about": "One reaction of two uncharged molecules in the gas. The first is a precursor for atomic layer or chemical vapour deposition, a fragment of one or the product of its earlier exchanges, and the other a co-reactant, etchant, by-product or radical that it may meet. Such reactions run where doses overlap, and are only analogues of those on a surface. The reaction was listed by rule, so the same pair may react faster in another way, and its molecules may never have been made. Each is taken as a monomer, though some, such as BH3 and many of Al's, dimerise. Formulas show which atoms are joined, and no multiple bonds.", "method": {"program": "PySCF 2.15.1, in Gaussian basis sets with density fitting. Elements beyond Kr have scalar-relativistic core potentials, and lighter ones no relativity.", "search": "The learned potential OrbMol-v2 searched each molecule's shapes, conformers and spins. It sought the path from random guesses with the bonds half made, and by drawing the free molecules together, and followed each saddle down on both sides. Isomers of one complex are taken to interconvert freely.", "structures": "The lowest few forms of each molecule and the lowest path's saddles were relaxed in ωB97X-D3(BJ), in def2-TZVP with def2-SVP on C and H. So were that path's intermediates, and the reactants' complex and the deepest one where the potential binds them by over 34 kJ/mol, in one whole spin. That functional also gave the harmonic vibrations (by finite differences), the dipoles, the Mayer bond orders and the Hirshfeld charges, whose free atoms are spherical, spin-restricted Hartree–Fock ones.", "energies": "Single points on those structures in def2-TZVPD, with no counterpoise correction. ωB97M-V is the main method, and each molecule has the spin that is lowest in it. Open shells are unrestricted, and so is a singlet saddle, pair's complex or molecule with a partly filled d shell, where ωB97X-D3(BJ) finds that lower. Those states were tested for stability only in that functional, from which the others start. The d⁰ molecules of Cr, Ru and Os were tested too, unless a doubt says otherwise, but are taken as open shells only where all four functionals prefer that by 8 kJ/mol or more, since exact exchange favours it. Other singlet molecules are restricted and untested. r²SCAN has no exact exchange, and usually puts barriers too low. Spin–orbit coupling is left out, but for the levels of free O, OH and halogen atoms, which are from separate first-order PBE0 runs in our DFT code.", "CCSD(T)": "On restricted Hartree–Fock orbitals with a frozen core, in def2-TZVPP, plus MP2's change on going to def2-QZVPP. It isn't extrapolated to a complete basis. Transition metals' outer s and p shells, and the d shells of Ga to Br and In to I, are correlated in these valence bases with no counterpoise correction, which overbinds their saddles and complexes (by up to 26 kJ/mol, or 39%, in a few tests in MP2).", "thermal_terms": "Ideal gases at 1 bar, of rigid rotors with unscaled harmonic vibrations, each in one conformer. The entropy of modes under about 100 cm⁻¹ is damped by Grimme's formula. All the methods share these terms.", "rates": "Transition-state theory from the free reactants over each saddle, with Eckart's tunnelling. That is in series with their meeting, as hard spheres 5 Å across, and with the products' parting, by detailed balance with such a meeting (or for a single product, with its falling apart at kT/h). They're forward rates, in the limit of high pressure, with any complex in a steady state. An error of 10 kJ/mol changes one eightfold at 300 °C. The shared entropies' error can be tenfold too, and isn't in the spread."}, "known_errors": ["Against measurements on small molecules, ωB97M-V missed three of our five marks. Its reaction enthalpies are off by 7 kJ/mol on average (8%) in 27 cases with no transition metal, which passed, and by 20 (24%) in 14 with one, which missed. Its 16 rates of abstraction are off threefold on average, which passed. Its 12 other rates are off twentyfold, and their changes between like cases by 106%, which missed. The worst are its only two of transition metals: Ti(NMe2)4 with NH3 is ten million times too slow, for no known reason, and Fe(CO)4 with H2, which changes spin, 20,000 times too fast. Its 20 activation energies are off by 7 kJ/mol (42%), which missed. In that order CCSD(T), which lacks that Ti case, is off by 6%, 16%, elevenfold, eightfold and 21%. Four more cases have no calculated rate. Nearly all the rates are of silanes and germanes, and none is of Mo, W, Ru, Rh or Ir, nor of an exchange between centres, a silylation, an addition to an oxo or a transfer of O.", "In 47 random cases with a rate, most of them small, a separate search from other random starts gave one over ten times higher in 1 (2%), by 300,000 times, and over ten times lower in 2.", "DFT refines only the potential's lowest saddle for a stage, unless that fails. "], "molecules": {"SiBr4": {"spin": "singlet", "reacting_bonds": ["Si–Br 2.18 Å, order 1.26"], "charges_e": ["Si +0.25"], "dipole_D": 0.01, "symmetry_number": 12}, "HI": {"spin": "singlet", "reacting_bonds": ["H–I 1.61 Å, order 0.99"], "dipole_D": 0.51, "symmetry_number": 1}, "SiBr3I": {"spin": "singlet", "reacting_bonds": ["Si–I 2.39 Å, order 1.25"], "charges_e": ["Si +0.23"], "dipole_D": 0.38, "symmetry_number": 3}, "HBr": {"spin": "singlet", "reacting_bonds": ["H–Br 1.42 Å, order 0.99"], "dipole_D": 0.95, "symmetry_number": 1}}, "reaction_enthalpy_at_298_K_kJ_mol": {"ωB97M-V": 12.7, "PW6B95-D3(BJ)": 9.4, "PBE0-D3(BJ)": 8.4, "r²SCAN-D4": 11.7, "CCSD(T)": 9.9, "range": "4.3 kJ/mol, 41% of their mean size", "signs": "agree"}, "of_which_zero_point_kJ_mol": 1.1, "reaction_entropy_at_298_K_J_mol_K": 10.7, "ωB97M-V_reaction_free_energy_at_1_bar_kJ_mol": {"100 °C": 8.8, "200 °C": 7.9, "300 °C": 7.1, "400 °C": 6.3}, "paths": [{"whole_spin": "singlet", "tries": 192, "path": "The lowest found. A lower one may exist.", "stages": [{"saddle_between": "the reactants' complex and the products' complex, by descents in DFT", "imaginary_mode_cm-1": "641i", "enthalpy_over_the_free_reactants_at_298_K_kJ_mol": {"ωB97M-V": 181.5, "PW6B95-D3(BJ)": 161.5, "PBE0-D3(BJ)": 152.7, "r²SCAN-D4": 156.8, "CCSD(T)": 177.8, "range": "28.8 kJ/mol, 17% of their mean size", "signs": "agree"}, "of_which_zero_point_kJ_mol": -1.5, "entropy_at_298_K_J_mol_K": -131.5, "parting": ["Si–Br 2.50 Å, order 0.74", "H–I 1.72 Å, order 0.71"], "forming": ["Si–I 2.61 Å, order 0.78", "H–Br 1.94 Å, order 0.24"], "other_bonds_between_the_two": ["Br–I 3.28 Å, order 0.14"], "charge_on_the_first_reactants_atoms_e": -0.25, "structure_Å": "Br 0.00 0.00 0.00; Si -0.21 -0.11 2.19; Br -0.61 2.11 2.54; Br -2.07 -0.87 3.08; Br 0.73 -2.43 2.16; I 1.89 0.22 3.70; H 1.97 -1.44 3.28"}]}], "rates": {"°C": [100, 200, 300, 400], "log10_rate_constant_cm3_per_molecule_and_s": {"ωB97M-V": [-38.6, -33.1, -29.5, -27.0], "PW6B95-D3(BJ)": [-35.8, -30.9, -27.7, -25.4], "PBE0-D3(BJ)": [-34.6, -30.0, -26.9, -24.7], "r²SCAN-D4": [-35.2, -30.4, -27.3, -25.0], "CCSD(T)": [-38.1, -32.7, -29.2, -26.7], "range": [4.0, 3.1, 2.6, 2.3]}, "ωB97M-V_log10_chance_per_collision": [-29.0, -23.5, -20.0, -17.4], "ωB97M-V_limited_at_300_°C_by": "a saddle", "ωB97M-V_tunnelling_factor_at_the_highest_saddle": [1.3, 1.2, 1.1, 1.1]}, "run_times": ["search over shapes, conformers and spins, with the learned potential OrbMol-v2, 4 runs (2 to 5 atoms): 7 to 19 s each on 4 vCPUs (AMD EPYC, Intel Xeon).", "ωB97X-D3(BJ) relaxations and vibrations, and single points in four functionals, in PySCF, 2 runs (5 atoms): 312 to 358 s each on 8 vCPUs (AMD EPYC).", "ωB97X-D3(BJ) relaxations and vibrations, and single points in four functionals, in PySCF, 2 runs (2 atoms): 10 to 11 s each on 4 vCPUs (AMD EPYC).", "search for a reaction's path, with the learned potential OrbMol-v2, 2 runs (7 atoms): 89 to 126 s each on 16 vCPUs (AMD EPYC, Intel Xeon).", "ωB97X-D3(BJ) saddle search and vibrations, and single points in four functionals, in PySCF (7 atoms): 3,420 s on 8 vCPUs (AMD EPYC).", "CCSD(T) in a triple-zeta basis, and MP2 in that and a quadruple-zeta one, in PySCF (7 atoms): 1,943 s on 32 vCPUs (AMD EPYC).", "CCSD(T) in a triple-zeta basis, and MP2 in that and a quadruple-zeta one, in PySCF, 2 runs (5 atoms): 351 to 571 s each on 16 vCPUs (AMD EPYC).", "CCSD(T) in a triple-zeta basis, and MP2 in that and a quadruple-zeta one, in PySCF, 2 runs (2 atoms): 5 to 6 s each on 4 vCPUs (AMD EPYC)."]}